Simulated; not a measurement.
{"series": "Diffusion of Ti along the Σ3 (111)[1-10] symmetric tilt boundary of metals", "what_changes": "the host", "about": "These values are gathered from the members' own records, and the series may have further members that aren't given here. A pair of members is compared in the methods that have both. The methods disagree on it if two put it in opposite orders, each by more than any stated margin, and it's otherwise too close to tell if one is within that margin. Signs are counted likewise. A percentage is null where the mean size is within the margin. Agreement between methods doesn't show that they're right.", "quantities": [{"quantity": "activation energy in the easiest direction, in eV", "methods_and_checks": [{"for": ["Al (fcc)", "Cu (fcc)", "Mo (bcc)", "Rh (fcc)", "W (bcc)", "Ir (fcc)"], "about": "r²SCAN forms and saddles in the DFT code, from a learned potential's search, with the other methods as single points on those structures, scaled to their own lattices. They're at 0 K, with one defect in a small periodic cell. Each activation energy counts from the lowest state in its own cell, so a boundary that binds the mover can have a higher one than the crystal and still carry more. H, B, C, N and O were made to travel only as interstitials. This sort missed its lab check, of activation energies in metals. Differences between guests in one metal were off by 0.41 eV, or 148% of their measured size. Differences between metals' self-diffusion were off by 0.50 eV, or 54% of their measured size. Most guests' measurements are of the triple product, which includes segregation, and were compared with the route's top over the guest in the perfect crystal. The median of three of our higher-energy boundaries stood for a polycrystal. Each was taken in its easiest direction, though a real polycrystal needs the harder ones too."}, {"for": ["Co (fcc)"], "about": "Each activation energy counts from the lowest state in its own cell, so a boundary that binds the mover can have a higher one than the crystal and still carry more. H, B, C, N and O were made to travel only as interstitials. This sort missed its lab check, of activation energies in metals. Differences between guests in one metal were off by 0.41 eV, or 148% of their measured size. Differences between metals' self-diffusion were off by 0.50 eV, or 54% of their measured size. Most guests' measurements are of the triple product, which includes segregation, and were compared with the route's top over the guest in the perfect crystal. The median of three of our higher-energy boundaries stood for a polycrystal. Each was taken in its easiest direction, though a real polycrystal needs the harder ones too."}], "members": [{"member": "Al (fcc)", "r²SCAN": 2.27, "PBEsol": 2.2, "RPBE": 2.01}, {"member": "Co (fcc)"}, {"member": "Cu (fcc)", "r²SCAN": 1.83, "PBEsol": 1.93, "RPBE": 1.57}, {"member": "Mo (bcc)", "r²SCAN": 2.07, "PBEsol": 1.91, "RPBE": 1.86}, {"member": "Rh (fcc)", "r²SCAN": 3.31, "PBEsol": 3.63, "RPBE": 3.07}, {"member": "W (bcc)", "r²SCAN": 2.46, "PBEsol": 2.27, "RPBE": 2.24}, {"member": "Ir (fcc)", "r²SCAN": 3.74, "PBEsol": 4.09, "RPBE": 3.5}]}, {"quantity": "segregation energy of the lowest state, in eV (negative where it's bound)", "methods_and_checks": [{"for": ["Al (fcc)"], "about": "r²SCAN forms and saddles in the DFT code, from a learned potential's search, with the other methods as single points on those structures, scaled to their own lattices. They're at 0 K, with one defect in a small periodic cell. Each activation energy counts from the lowest state in its own cell, so a boundary that binds the mover can have a higher one than the crystal and still carry more. H, B, C, N and O were made to travel only as interstitials. This sort missed its lab check, of activation energies in metals. Differences between guests in one metal were off by 0.41 eV, or 148% of their measured size. Differences between metals' self-diffusion were off by 0.50 eV, or 54% of their measured size. Most guests' measurements are of the triple product, which includes segregation, and were compared with the route's top over the guest in the perfect crystal. The median of three of our higher-energy boundaries stood for a polycrystal. Each was taken in its easiest direction, though a real polycrystal needs the harder ones too. The perfect crystal's energy, from which a segregation energy counts, is corrected to a cell of 256 sites, by r²SCAN's change there, in every method. Ti in Al still feels its images in these cells. "}, {"for": ["Co (fcc)"], "about": "Each activation energy counts from the lowest state in its own cell, so a boundary that binds the mover can have a higher one than the crystal and still carry more. H, B, C, N and O were made to travel only as interstitials. This sort missed its lab check, of activation energies in metals. Differences between guests in one metal were off by 0.41 eV, or 148% of their measured size. Differences between metals' self-diffusion were off by 0.50 eV, or 54% of their measured size. Most guests' measurements are of the triple product, which includes segregation, and were compared with the route's top over the guest in the perfect crystal. The median of three of our higher-energy boundaries stood for a polycrystal. Each was taken in its easiest direction, though a real polycrystal needs the harder ones too."}, {"for": ["Cu (fcc)", "Mo (bcc)", "Rh (fcc)", "W (bcc)", "Ir (fcc)"], "about": "r²SCAN forms and saddles in the DFT code, from a learned potential's search, with the other methods as single points on those structures, scaled to their own lattices. They're at 0 K, with one defect in a small periodic cell. Each activation energy counts from the lowest state in its own cell, so a boundary that binds the mover can have a higher one than the crystal and still carry more. H, B, C, N and O were made to travel only as interstitials. This sort missed its lab check, of activation energies in metals. Differences between guests in one metal were off by 0.41 eV, or 148% of their measured size. Differences between metals' self-diffusion were off by 0.50 eV, or 54% of their measured size. Most guests' measurements are of the triple product, which includes segregation, and were compared with the route's top over the guest in the perfect crystal. The median of three of our higher-energy boundaries stood for a polycrystal. Each was taken in its easiest direction, though a real polycrystal needs the harder ones too."}], "members": [{"member": "Al (fcc)", "r²SCAN": -0.01, "PBEsol": -0.02, "RPBE": -0.02}, {"member": "Co (fcc)"}, {"member": "Cu (fcc)", "r²SCAN": 0.02, "PBEsol": 0.02, "RPBE": 0.01}, {"member": "Mo (bcc)", "r²SCAN": 0.13, "PBEsol": 0.18, "RPBE": 0.13}, {"member": "Rh (fcc)", "r²SCAN": -0.1, "PBEsol": -0.1, "RPBE": -0.08}, {"member": "W (bcc)", "r²SCAN": 0.07, "PBEsol": 0.18, "RPBE": 0.11}, {"member": "Ir (fcc)", "r²SCAN": -0.14, "PBEsol": -0.13, "RPBE": -0.12}]}, {"quantity": "activation energy in the easiest direction less the perfect crystal's, in eV", "methods_and_checks": [{"for": ["Al (fcc)", "Cu (fcc)", "Mo (bcc)", "Rh (fcc)", "W (bcc)", "Ir (fcc)"], "about": "r²SCAN forms and saddles in the DFT code, from a learned potential's search, with the other methods as single points on those structures, scaled to their own lattices. They're at 0 K, with one defect in a small periodic cell. Each activation energy counts from the lowest state in its own cell, so a boundary that binds the mover can have a higher one than the crystal and still carry more. H, B, C, N and O were made to travel only as interstitials. This sort missed its lab check, of activation energies in metals. Differences between guests in one metal were off by 0.41 eV, or 148% of their measured size. Differences between metals' self-diffusion were off by 0.50 eV, or 54% of their measured size. Most guests' measurements are of the triple product, which includes segregation, and were compared with the route's top over the guest in the perfect crystal. The median of three of our higher-energy boundaries stood for a polycrystal. Each was taken in its easiest direction, though a real polycrystal needs the harder ones too."}, {"for": ["Co (fcc)"], "about": "Each activation energy counts from the lowest state in its own cell, so a boundary that binds the mover can have a higher one than the crystal and still carry more. H, B, C, N and O were made to travel only as interstitials. This sort missed its lab check, of activation energies in metals. Differences between guests in one metal were off by 0.41 eV, or 148% of their measured size. Differences between metals' self-diffusion were off by 0.50 eV, or 54% of their measured size. Most guests' measurements are of the triple product, which includes segregation, and were compared with the route's top over the guest in the perfect crystal. The median of three of our higher-energy boundaries stood for a polycrystal. Each was taken in its easiest direction, though a real polycrystal needs the harder ones too."}], "members": [{"member": "Al (fcc)", "r²SCAN": -0.05, "PBEsol": -0.06, "RPBE": -0.05}, {"member": "Co (fcc)"}, {"member": "Cu (fcc)", "r²SCAN": -0.04, "PBEsol": -0.04, "RPBE": -0.04}, {"member": "Mo (bcc)", "r²SCAN": -2.48, "PBEsol": -2.47, "RPBE": -2.23}, {"member": "Rh (fcc)", "r²SCAN": -0.42, "PBEsol": -0.44, "RPBE": -0.39}, {"member": "W (bcc)", "r²SCAN": -3.12, "PBEsol": -3.02, "RPBE": -2.74}, {"member": "Ir (fcc)", "r²SCAN": -0.7, "PBEsol": -0.71, "RPBE": -0.65}]}, {"quantity": "activation energy of that mover's dilute flux in the easiest direction less the perfect crystal's, in eV (with the segregation energy counted)", "methods_and_checks": [{"for": ["Al (fcc)"], "about": "r²SCAN forms and saddles in the DFT code, from a learned potential's search, with the other methods as single points on those structures, scaled to their own lattices. They're at 0 K, with one defect in a small periodic cell. Each activation energy counts from the lowest state in its own cell, so a boundary that binds the mover can have a higher one than the crystal and still carry more. H, B, C, N and O were made to travel only as interstitials. This sort missed its lab check, of activation energies in metals. Differences between guests in one metal were off by 0.41 eV, or 148% of their measured size. Differences between metals' self-diffusion were off by 0.50 eV, or 54% of their measured size. Most guests' measurements are of the triple product, which includes segregation, and were compared with the route's top over the guest in the perfect crystal. The median of three of our higher-energy boundaries stood for a polycrystal. Each was taken in its easiest direction, though a real polycrystal needs the harder ones too. The perfect crystal's energy, from which a segregation energy counts, is corrected to a cell of 256 sites, by r²SCAN's change there, in every method. Ti in Al still feels its images in these cells. "}, {"for": ["Co (fcc)"], "about": "Each activation energy counts from the lowest state in its own cell, so a boundary that binds the mover can have a higher one than the crystal and still carry more. H, B, C, N and O were made to travel only as interstitials. This sort missed its lab check, of activation energies in metals. Differences between guests in one metal were off by 0.41 eV, or 148% of their measured size. Differences between metals' self-diffusion were off by 0.50 eV, or 54% of their measured size. Most guests' measurements are of the triple product, which includes segregation, and were compared with the route's top over the guest in the perfect crystal. The median of three of our higher-energy boundaries stood for a polycrystal. Each was taken in its easiest direction, though a real polycrystal needs the harder ones too."}, {"for": ["Cu (fcc)", "Mo (bcc)", "Rh (fcc)", "W (bcc)", "Ir (fcc)"], "about": "r²SCAN forms and saddles in the DFT code, from a learned potential's search, with the other methods as single points on those structures, scaled to their own lattices. They're at 0 K, with one defect in a small periodic cell. Each activation energy counts from the lowest state in its own cell, so a boundary that binds the mover can have a higher one than the crystal and still carry more. H, B, C, N and O were made to travel only as interstitials. This sort missed its lab check, of activation energies in metals. Differences between guests in one metal were off by 0.41 eV, or 148% of their measured size. Differences between metals' self-diffusion were off by 0.50 eV, or 54% of their measured size. Most guests' measurements are of the triple product, which includes segregation, and were compared with the route's top over the guest in the perfect crystal. The median of three of our higher-energy boundaries stood for a polycrystal. Each was taken in its easiest direction, though a real polycrystal needs the harder ones too."}], "members": [{"member": "Al (fcc)", "r²SCAN": -0.06, "PBEsol": -0.08, "RPBE": -0.07}, {"member": "Co (fcc)"}, {"member": "Cu (fcc)", "r²SCAN": -0.03, "PBEsol": -0.03, "RPBE": -0.04}, {"member": "Mo (bcc)", "r²SCAN": -2.36, "PBEsol": -2.29, "RPBE": -2.1}, {"member": "Rh (fcc)", "r²SCAN": -0.51, "PBEsol": -0.54, "RPBE": -0.48}, {"member": "W (bcc)", "r²SCAN": -3.05, "PBEsol": -2.84, "RPBE": -2.63}, {"member": "Ir (fcc)", "r²SCAN": -0.83, "PBEsol": -0.84, "RPBE": -0.77}]}]}